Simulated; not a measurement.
{"formula": "Ac3Tc2O10", "space_group": "C2/m", "property": "magnetic ground state among collinear orders", "method": {"name": "r²SCAN", "program": "dft", "known_error": "On insulators without a U in our tests, it told rightly whether a magnet has a net moment or is an antiferromagnet in 124 of 135, missed measured ordered moments by 0.4 μB on average, and gave an order to 9 of 22 that really have none."}, "notes": ["The moments are spins alone, and a site's is that within a sphere whose radius is about 0.4 of its atom's shortest bond.", "A label such as O3 counts that element's sites, in the structure's order.", "The values with spin–orbit coupling rest on a further run, with no atom moved and the spins started along c. All the others leave it out."], "caution": "Some of these results are doubtful; see the notes after them.", "structure": {"cell": {"a": 8.054, "b": 8.027, "c": 7.269, "beta": 115.65}, "sites": [["Ac", "2a", 0, 0, 0], ["Ac", "4h", 0, 0.258, 0.5], ["Tc", "4i", 0.3638, 0, 0.8282], ["O", "4i", 0.1001, 0, 0.7229], ["O", "4i", 0.318, 0, 0.5282], ["O", "4i", 0.3592, 0, 0.0937], ["O", "8j", 0.1298, 0.2721, 0.2086]], "relaxed_in": "r²SCAN", "starting_structure": "a guess, made by putting other elements into another crystal's structure, and relaxing or resizing it with learned potentials"}, "values": {"magnetic_order": "antiferromagnetic", "kind_of_order_is_decided_in_this_method": true, "net_moment_μB_per_formula_unit": 0.0, "site_moments_μB": {"Tc": [0.21, -0.21], "O3": [0.04, -0.04]}, "with_spin_orbit": {"sizes_of_spin_moments_μB": {"Tc": 0.21}}, "without_it_on_the_same_k_points": {"sizes_of_spin_moments_μB": {"Tc": 0.21}}, "list_of_orders": [{"order": "the ground state's order (spins opposed in half of the Tc–Tc pairs at 5.45 Å and none at 5.74 Å)", "energy_meV_per_magnetic_atom": -3.9}, {"order": "spins opposed in half of the Tc–Tc pairs at 5.45 Å and all at 5.74 Å", "energy_meV_per_magnetic_atom": -3.6}, {"order": "spins opposed in all of the Tc–Tc pairs at 5.45 Å and all at 5.74 Å", "energy_meV_per_magnetic_atom": -1.4}, {"order": "spins opposed in all of the Tc–Tc pairs at 5.45 Å and none at 5.74 Å", "energy_meV_per_magnetic_atom": -1.3}, {"order": "parallel spins", "energy_meV_per_magnetic_atom": 0}]}, "ground_state": {"method": "r²SCAN", "program": "dft", "energy_above_hull_meV_per_atom": 0}, "notes_on_the_results": {"notes": ["By their coarse meshes of k-points, the list's energies can be several meV off.", "Spins are parallel out to 2.51 Å, and opposed in half of the Tc–Tc pairs at 5.45 Å and in half at 5.69 Å. The spins form alternating (1 1 −1) layers, 5.0 Å apart.", "This is the lowest state found from 13 collinear starts. The list's distances and energies, per Tc, are from rougher runs with fewer k-points, on the structure relaxed from parallel spins. With the full k-points, and relaxed only where that promised a gain, this state lies 4.0 meV per Tc below parallel spins. Relaxing this order promised next to no gain, so its structure is the one to which the parallel start relaxed. The list leaves out further states, from −0.2 up.", "In r²SCAN, a gap as narrow as this crystal's is often half the real one, or less."]}}